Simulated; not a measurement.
{"property": "nucleation of a metal on a surface: a small cluster, flat against heaped", "metal": "Pd", "atoms": 6, "substrate": "TiN(111), with a full layer of O in the places of the next N", "series": ["Pd clusters on TiN(111), with a full layer of O in the places of the next N, by the number of atoms", "Clusters of 6 atoms on TiN(111), with a full layer of O in the places of the next N, by the metal", "Clusters of 6 Pd atoms, by the substrate"], "slab": "The slab was cut from the bulk crystal, with 7 atomic layers, of which 4 are Ti. The lowest 3 are held at the bulk's places. A held layer of O covers its back. Its cell has 108 atoms. The full, ordered layer is an idealised ending.", "method": "Plane-wave PAW DFT, with a dipole correction, a 3×3 k-mesh and 0.15 eV of Gaussian smearing, from which the energies are extrapolated to none. r²SCAN+rVV10 (cutoff 570 eV) chose the structures. RPBE (510 eV) and PBEsol (510 eV) relaxed those again wherever they give a value, with no wider search. All are on r²SCAN+rVV10's lattice. In the DFT code each final energy had a search for lower electronic states with collinear spins, which doesn't try every magnetic order. There is no spin–orbit, zero-point or thermal term, and no vibrations were calculated. The free atom is in each method's lowest state, which needn't be the real atom's.", "search": "The learned potentials PET-MAD-S v1.6.0 and PET-OMat-S v1.0.0 (with D3) and a third one relaxed 490 random, grown and altered starts, and any that split or came within 4.3 Å of its periodic image was dropped. r²SCAN+rVV10 at 450 eV on a 2×2 k-mesh shifted off Γ began to relax 20 of their low structures, and went on with 8, of which 4 had the full settings. A potential also chose some of the relaxations' steps, but every structure here ends on DFT's own forces (at most 0.06 eV/Å, or 0.08 in the other relaxed methods).", "definitions": "A cluster is heaped if an atom sits on top of others, or stands over 1.2 Å above one and clearly further from the slab, so an upright one counts. Any other is called flat, and can be tilted, puckered or even three-dimensional. Either may be a saddle. One under which a bond of the slab has parted counts apart, as reacted. Reactions, alloying and defects weren't searched for. But for their difference, the energies are of the lower of flat and heaped, and a positive binding is a gain.", "known_errors": "This method missed our own marks against measurements. In r²SCAN+rVV10, dimers' binding on metals had a median error of 47% (0.09 eV; always guessing the measured median gives 34%), too strong in 6 of 14, with the right sign in 10 of 11 changes over 0.1 eV. Lone atoms' binding, nearly all on metals, had a median error of 26% (0.53 eV; always guessing the measured median gives 15%), too strong in 21 of 26, with the right sign in 48 of 62 changes over 0.1 eV. Whether the flat cluster of six is the lower gave the observed wetting in 50 of 59 pairs, and wrongly said 'wets' in 9 and 'does not wet' in 0, while guessing that metals alone are wetted gets 50. No nitride, silica or passivated face was among these. A search of twice the effort from another seed, on 25 random pairs of this sort, ended over 0.1 eV lower for 8 of 129 structures and as much higher for 1 (by at most 1.2 eV, or 11% of that one's binding against free atoms). It found 6 forms that the first hadn't, and missed 3. With a denser mesh (and a metal one layer thicker) or a wider sheet, the binding per atom of 12 clusters of four against free atoms moved by at most 0.09 eV (2%). Heaped less flat moved by at most 0.11 eV (10% of its mean size), but for one case whose new search missed the lowest heap, by 2.0 eV.", "doubts": ["Bulk Pd is magnetic in r²SCAN+rVV10 and RPBE, which the real metal isn't.", "Some of these results are doubtful; see the notes after them."], "energies_eV": {"heaped less flat, for the whole cluster (positive if flat is lower)": {"r²SCAN+rVV10": -1.48, "RPBE": -1.91, "PBEsol": -1.69}, "binding per atom, against lone adatoms": {"r²SCAN+rVV10": 0.88, "RPBE": 0.9, "PBEsol": 0.91}, "binding of the last atom, against a lone adatom": {"r²SCAN+rVV10": 1.29, "RPBE": 1.41, "PBEsol": 1.5}, "energy per atom over the bulk metal": {"r²SCAN+rVV10": 1.74, "RPBE": 1.34, "PBEsol": 1.77}, "binding per atom, against free atoms": {"r²SCAN+rVV10": 2.7, "RPBE": 1.75, "PBEsol": 2.68}, "binding against two clusters, of 4 and 2 atoms": {"r²SCAN+rVV10": 2.08, "RPBE": 2.04, "PBEsol": 2.33}, "binding against two clusters, of 3 and 3 atoms": {"r²SCAN+rVV10": 3.22, "RPBE": 2.94, "PBEsol": 3.39}}, "agreement_on_the_sign": {"heaped less flat, for the whole cluster (positive if flat is lower)": "all 3 methods agree", "binding per atom, against lone adatoms": "all 3 methods agree"}, "structures_in_r²SCAN+rVV10": {"surface_cell_ang": [[10.35, 0.0], [-5.17, 8.96]], "flat": {"shape": "planar", "raised_atoms": 0, "distances_between_neighbours_ang": [2.59, 2.59, 2.59, 2.59, 2.59, 2.59, 2.74, 2.74, 2.74], "each_atom's_nearest_in_the_slab_ang": ["O 2.12", "O 2.12", "O 2.12", "O 2.09", "O 2.09", "O 2.09"], "heights_over_the_clean_slab's_highest_atom_but_H_ang": [2.15, 2.15, 2.15, 2.12, 2.12, 2.12], "largest_move_of_a_slab_atom_but_H_ang": 0.08, "bader_charge_e": 1.22, "atoms'_Hirshfeld_moments_muB": [0.5, 0.5, 0.5, 0.5, 0.5, 0.5], "moment_of_the_cell_muB": 3.1, "work_function_eV": 4.53, "binding_within_the_cluster_lifted_off_and_frozen_eV": 10.37, "binding_of_that_frozen_cluster_to_the_slab_eV": 4.37, "distance_to_its_periodic_image_ang": 5.8, "atoms_from_its_middle_ang": ["Pd 0.79 -1.37 0.01", "Pd 0.79 1.37 0.01", "Pd -1.58 0.00 0.01", "Pd 2.99 0.00 -0.01", "Pd -1.49 -2.59 -0.02", "Pd -1.49 2.59 -0.01"], "nearest_slab_atoms_ang": ["O -1.73 3.00 -2.05", "O 3.46 0.00 -2.05", "O -1.73 -3.00 -2.05", "O 0.87 1.51 -2.10", "O 0.87 -1.51 -2.10", "O -1.74 0.00 -2.10", "Ti -0.86 -1.50 -3.13", "Ti -0.86 1.50 -3.13", "Ti 1.73 0.00 -3.13"]}, "heaped": {"shape": "three-dimensional", "raised_atoms": 2, "distances_between_neighbours_ang": [2.51, 2.53, 2.54, 2.55, 2.56, 2.56, 2.57, 2.6, 2.6, 2.83, 3.02], "each_atom's_nearest_in_the_slab_ang": ["O 2.13", "O 2.13", "O 2.13", "O 4.53", "O 4.55", "O 2.12"], "heights_over_the_clean_slab's_highest_atom_but_H_ang": [2.16, 2.16, 2.13, 4.32, 4.36, 2.14], "largest_move_of_a_slab_atom_but_H_ang": 0.08, "bader_charge_e": 0.92, "atoms'_Hirshfeld_moments_muB": [0.5, 0.4, 0.5, 0.4, 0.3, 0.4], "moment_of_the_cell_muB": 2.6, "work_function_eV": 4.31, "binding_within_the_cluster_lifted_off_and_frozen_eV": 12.54, "binding_of_that_frozen_cluster_to_the_slab_eV": 3.68, "distance_to_its_periodic_image_ang": 6.0, "atoms_from_its_middle_ang": ["Pd -2.11 -0.08 -0.72", "Pd 0.01 1.36 -0.71", "Pd 2.21 -0.04 -0.75", "Pd 0.98 -0.52 1.44", "Pd -1.17 0.76 1.48", "Pd 0.08 -1.47 -0.73"], "nearest_slab_atoms_ang": ["O 0.10 -1.74 -2.84", "O 0.13 1.33 -2.84", "O 2.74 -0.20 -2.81", "O -2.49 -0.22 -2.82", "Ti 0.98 -0.21 -3.85"]}}, "lone_adatom": {"binding_against_the_free_atom_eV": {"r²SCAN+rVV10": 1.83, "RPBE": 0.85, "PBEsol": 1.77}, "in_r²SCAN+rVV10": {"each_atom's_nearest_in_the_slab_ang": ["O 2.31, O 2.35, O 2.35, Ti 2.44"], "heights_over_the_clean_slab's_highest_atom_but_H_ang": [1.52], "largest_move_of_a_slab_atom_but_H_ang": 0.1, "bader_charge_e": 0.39, "atoms'_Hirshfeld_moments_muB": [0.0], "moment_of_the_cell_muB": 0.0, "work_function_eV": 4.83}}, "free_atom's_unpaired_electrons": {"r²SCAN+rVV10": 0.0, "RPBE": 0.0, "PBEsol": 0.0}, "bulk_metal_cohesive_energy_eV": {"r²SCAN+rVV10": 4.44, "RPBE": 3.09, "PBEsol": 4.44}, "clean_slab_in_r²SCAN+rVV10": {"work_function_eV": 5.64}, "other_runs": "Those of the lone adatom, the clean slab and the other references are in this pair's record of two atoms, and each smaller cluster's in its own.", "notes_on_the_results": {"doubts": ["The program questioned the state or energy of the heaped cluster in RPBE (unconfirmed_state)."]}, "run_times": ["relaxations with a learned potential, and not DFT, 5 runs (114 atoms): 2 to 25 s each on one shared H100.", "search for a cluster's structures on the learned potential PET-MAD-S v1.6.0 (114 atoms): 568 s on 8 vCPUs (Intel Xeon).", "search for a cluster's structures on the learned potential PET-OMat-S v1.0.0 (114 atoms): 648 s on 8 vCPUs (AMD EPYC).", "r²SCAN+rVV10 points of a first look at a cluster, in the DFT code, 7 runs (114 atoms): 100 to 159 s each on 8 vCPUs (AMD EPYC, AMD EPYC 9755, Intel Xeon).", "r²SCAN+rVV10 points of a first look at a cluster (first steps chosen on PET-OMat-S v1.0.0, corrected to them), in the DFT code, 8 runs (114 atoms): 99 to 461 s each on 8 vCPUs (AMD EPYC, AMD EPYC 9755, Intel Xeon).", "r²SCAN+rVV10 points of a first look at a cluster (first steps chosen on PET-MAD-S v1.6.0, corrected to them), in the DFT code, 5 runs (114 atoms): 108 to 210 s each on 8 vCPUs (AMD EPYC 9755, Intel Xeon).", "r²SCAN+rVV10 points that relax a cluster (first steps chosen on PET-MAD-S v1.6.0, corrected to them), in the DFT code (114 atoms): 121 s on 8 vCPUs (AMD EPYC).", "r²SCAN+rVV10 points that relax a cluster (first steps chosen on PET-OMat-S v1.0.0, corrected to them), in the DFT code (114 atoms): 296 s on 8 vCPUs (AMD EPYC).", "r²SCAN+rVV10 points that relax a cluster, with the search for lower states (first steps chosen on PET-MAD-S v1.6.0, corrected to them), in the DFT code, 2 runs (114 atoms): 1,750 to 2,082 s each on 32 vCPUs (AMD EPYC, Intel Xeon).", "r²SCAN+rVV10 points that relax a cluster, with the search for lower states (first steps chosen on PET-OMat-S v1.0.0, corrected to them), in the DFT code (114 atoms): 2,509 s on 32 vCPUs (Intel Xeon).", "r²SCAN+rVV10 points that relax a cluster, with the search for lower states, in the DFT code (114 atoms): 1,415 s on 32 vCPUs (AMD EPYC).", "RPBE points that relax a cluster, with the search for lower states (first steps chosen on PET-MAD-S v1.6.0, corrected to them), in the DFT code (114 atoms): 1,185 s on 32 vCPUs (Intel Xeon).", "PBEsol points that relax a cluster, with the search for lower states (first steps chosen on PET-MAD-S v1.6.0, corrected to them), in the DFT code (114 atoms): 704 s on 32 vCPUs (AMD EPYC).", "r²SCAN+rVV10 single points of a cluster lifted off its slab, with the search for lower states, in the DFT code, 2 runs (6 atoms): 334 to 674 s each on 8 vCPUs (Intel Xeon).", "RPBE points that relax a cluster, with the search for lower states, in the DFT code (114 atoms): 722 s on 32 vCPUs (Intel Xeon).", "PBEsol points that relax a cluster, with the search for lower states, in the DFT code (114 atoms): 638 s on 32 vCPUs (Intel Xeon)."]}